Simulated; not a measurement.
{"series": "Diffusion of Mn in place of Si, with one Si vacancy, along grain boundaries of NiSi (MnP type)", "what_changes": "the boundary", "about": "These values are gathered from the members' own records, and the series may have further members that aren't given here. A pair of members is compared in the methods that have both. The methods disagree on it if two put it in opposite orders, each by more than any stated margin, and it's otherwise too close to tell if one is within that margin. Signs are counted likewise. A percentage is null where the mean size is within the margin. Agreement between methods doesn't show that they're right.", "quantities": [{"quantity": "migration barrier in the easiest direction, in eV", "methods_and_checks": ["r²SCAN forms and saddles in the DFT code, from a learned potential's search, with the other methods as single points on those structures, scaled to their own lattices. They're at 0 K, with one defect in a small periodic cell. Each migration barrier counts from the lowest state in its own cell, so a boundary that binds the mover can have a higher one than the crystal and still carry more. A migration barrier leaves out the cost of forming the defect. Antisites weren't sought beside a guest, while one of the host's own defects stands for any small group that was found with that atom less or more. Too few measurements could be compared to pass or fail our migration barriers in conducting compounds. The mean error of r²SCAN was 1.56 eV for 3 loosely measured activation energies of guests in films of TiN (205% of their size, with all of ours too high). Such measurements disagree widely, and a film may have open gaps between its grains."], "members": [{"member": "(011) twin boundary", "r²SCAN": 1.5, "PBEsol": 1.61, "RPBE": 1.34}, {"member": "(101) twin boundary", "r²SCAN": 1.41, "PBEsol": 1.3, "RPBE": 1.24}, {"member": "(110) twin boundary", "note": "For Mn in place of Si, with one Si vacancy, at the boundary: its route along [001] passes a form with an atom on another element's site, and such routes weren't sought systematically.", "r²SCAN": 1.81, "PBEsol": 1.13, "RPBE": 1.27}], "agreement": {"margin": 0.05, "PBEsol against r²SCAN": {"on_each_member's_sign": {"agree": 3, "disagree": 0}, "on_each_pair's_order": {"agree": 1, "disagree": 2}, "mean_difference": -0.227, "mean_absolute_difference_as_percent_of_the_mean_size": 19.1, "mean_absolute_difference_in_changes_between_members_as_percent_of_their_mean_size": 197.5}, "RPBE against r²SCAN": {"on_each_member's_sign": {"agree": 3, "disagree": 0}, "on_each_pair's_order": {"agree": 1, "disagree": 1, "too_close_to_tell": 1}, "mean_difference": -0.29, "mean_absolute_difference_as_percent_of_the_mean_size": 18.4, "mean_absolute_difference_in_changes_between_members_as_percent_of_their_mean_size": 95.0}}}, {"quantity": "segregation energy of the lowest state, in eV (negative where it's bound)", "methods_and_checks": ["r²SCAN forms and saddles in the DFT code, from a learned potential's search, with the other methods as single points on those structures, scaled to their own lattices. They're at 0 K, with one defect in a small periodic cell. Each migration barrier counts from the lowest state in its own cell, so a boundary that binds the mover can have a higher one than the crystal and still carry more. A migration barrier leaves out the cost of forming the defect. Antisites weren't sought beside a guest, while one of the host's own defects stands for any small group that was found with that atom less or more. Too few measurements could be compared to pass or fail our migration barriers in conducting compounds. The mean error of r²SCAN was 1.56 eV for 3 loosely measured activation energies of guests in films of TiN (205% of their size, with all of ours too high). Such measurements disagree widely, and a film may have open gaps between its grains. "], "members": [{"member": "(011) twin boundary", "r²SCAN": -0.35, "PBEsol": -0.41, "RPBE": -0.33}, {"member": "(101) twin boundary", "r²SCAN": -0.24, "PBEsol": -0.14, "RPBE": -0.23}, {"member": "(110) twin boundary", "note": "For Mn in place of Si, with one Si vacancy, at the boundary: its route along [001] passes a form with an atom on another element's site, and such routes weren't sought systematically.", "r²SCAN": -1.31, "PBEsol": -1.52, "RPBE": -1.29}], "agreement": {"margin": 0.05, "PBEsol against r²SCAN": {"on_each_member's_sign": {"agree": 3, "disagree": 0}, "on_each_pair's_order": {"agree": 3, "disagree": 0}, "mean_difference": -0.0567, "mean_absolute_difference_as_percent_of_the_mean_size": 19.5, "mean_absolute_difference_in_changes_between_members_as_percent_of_their_mean_size": 29.0}, "RPBE against r²SCAN": {"on_each_member's_sign": {"agree": 3, "disagree": 0}, "on_each_pair's_order": {"agree": 3, "disagree": 0}, "mean_difference": 0.0167, "mean_absolute_difference_as_percent_of_the_mean_size": 2.6, "mean_absolute_difference_in_changes_between_members_as_percent_of_their_mean_size": 0.9}}}, {"quantity": "migration barrier in the easiest direction less the perfect crystal's, in eV", "methods_and_checks": ["r²SCAN forms and saddles in the DFT code, from a learned potential's search, with the other methods as single points on those structures, scaled to their own lattices. They're at 0 K, with one defect in a small periodic cell. Each migration barrier counts from the lowest state in its own cell, so a boundary that binds the mover can have a higher one than the crystal and still carry more. A migration barrier leaves out the cost of forming the defect. Antisites weren't sought beside a guest, while one of the host's own defects stands for any small group that was found with that atom less or more. Too few measurements could be compared to pass or fail our migration barriers in conducting compounds. The mean error of r²SCAN was 1.56 eV for 3 loosely measured activation energies of guests in films of TiN (205% of their size, with all of ours too high). Such measurements disagree widely, and a film may have open gaps between its grains."], "members": [{"member": "(011) twin boundary", "r²SCAN": 0.2, "PBEsol": 0.28, "RPBE": 0.18}, {"member": "(101) twin boundary", "r²SCAN": 0.11, "PBEsol": -0.03, "RPBE": 0.08}, {"member": "(110) twin boundary", "note": "For Mn in place of Si, with one Si vacancy, at the boundary: its route along [001] passes a form with an atom on another element's site, and such routes weren't sought systematically.", "r²SCAN": 0.51, "PBEsol": -0.2, "RPBE": 0.11}], "agreement": {"margin": 0.05, "PBEsol against r²SCAN": {"on_each_member's_sign": {"agree": 1, "disagree": 1, "too_close_to_tell": 1}, "on_each_pair's_order": {"agree": 1, "disagree": 2}, "mean_difference": -0.257, "mean_absolute_difference_as_percent_of_the_mean_size": 113.4, "mean_absolute_difference_in_changes_between_members_as_percent_of_their_mean_size": 197.5}, "RPBE against r²SCAN": {"on_each_member's_sign": {"agree": 3, "disagree": 0}, "on_each_pair's_order": {"agree": 1, "disagree": 1, "too_close_to_tell": 1}, "mean_difference": -0.15, "mean_absolute_difference_as_percent_of_the_mean_size": 54.9, "mean_absolute_difference_in_changes_between_members_as_percent_of_their_mean_size": 95.0}}}, {"quantity": "activation energy of that mover's dilute flux in the easiest direction less the perfect crystal's, in eV (with the segregation energy counted)", "methods_and_checks": ["r²SCAN forms and saddles in the DFT code, from a learned potential's search, with the other methods as single points on those structures, scaled to their own lattices. They're at 0 K, with one defect in a small periodic cell. Each migration barrier counts from the lowest state in its own cell, so a boundary that binds the mover can have a higher one than the crystal and still carry more. A migration barrier leaves out the cost of forming the defect. Antisites weren't sought beside a guest, while one of the host's own defects stands for any small group that was found with that atom less or more. Too few measurements could be compared to pass or fail our migration barriers in conducting compounds. The mean error of r²SCAN was 1.56 eV for 3 loosely measured activation energies of guests in films of TiN (205% of their size, with all of ours too high). Such measurements disagree widely, and a film may have open gaps between its grains. "], "members": [{"member": "(011) twin boundary", "r²SCAN": -0.14, "PBEsol": -0.14, "RPBE": -0.15}, {"member": "(101) twin boundary", "r²SCAN": -0.13, "PBEsol": -0.17, "RPBE": -0.15}, {"member": "(110) twin boundary", "note": "For Mn in place of Si, with one Si vacancy, at the boundary: its route along [001] passes a form with an atom on another element's site, and such routes weren't sought systematically.", "r²SCAN": -0.8, "PBEsol": -1.72, "RPBE": -1.18}], "agreement": {"margin": 0.05, "PBEsol against r²SCAN": {"on_each_member's_sign": {"agree": 3, "disagree": 0}, "on_each_pair's_order": {"agree": 2, "disagree": 0, "too_close_to_tell": 1}, "mean_difference": -0.32, "mean_absolute_difference_as_percent_of_the_mean_size": 89.7, "mean_absolute_difference_in_changes_between_members_as_percent_of_their_mean_size": 137.3}, "RPBE against r²SCAN": {"on_each_member's_sign": {"agree": 3, "disagree": 0}, "on_each_pair's_order": {"agree": 2, "disagree": 0, "too_close_to_tell": 1}, "mean_difference": -0.137, "mean_absolute_difference_as_percent_of_the_mean_size": 38.3, "mean_absolute_difference_in_changes_between_members_as_percent_of_their_mean_size": 55.2}}}]}